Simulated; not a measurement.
{"property": "nucleation of a metal on a surface: a small cluster, flat against heaped", "metal": "Pt", "atoms": 2, "substrate": "hydroxylated α-Al₂O₃(0001), with 15.3 bridging OH per nm²", "series": ["Pt clusters on hydroxylated α-Al₂O₃(0001), with 15.3 bridging OH per nm², by the number of atoms", "Clusters of 2 atoms on hydroxylated α-Al₂O₃(0001), with 15.3 bridging OH per nm², by the metal", "Clusters of 2 Pt atoms, by the substrate"], "slab": "The slab was cut from the bulk crystal, with 4 Al–O₃–Al layers, of which the lowest is held. Each outer Al was replaced by three H. Its back is bare and relaxed. Its cell has 154 atoms.", "method": "Plane-wave PAW DFT, with a dipole correction, a 2×2 k-mesh and 0.03 eV of Gaussian smearing, from which the energies are extrapolated to none. r²SCAN+rVV10 (cutoff 570 eV) chose the structures. PBEsol (510 eV) and rev-vdW-DF2 (510 eV) relaxed those again wherever they give a value, with no wider search. All are on r²SCAN+rVV10's lattice. HSE06+D3(BJ) (510 eV) gives single points on r²SCAN+rVV10's structures. In the DFT code each final energy had a search for lower electronic states with collinear spins, which doesn't try every magnetic order. There is no spin–orbit, zero-point or thermal term, and no vibrations were calculated. The free atom is in each method's lowest state, which needn't be the real atom's.", "search": "The learned potentials PET-MAD-S v1.6.0 and PET-OMat-S v1.0.0 (with D3) and a third one relaxed 350 random, grown and altered starts, and any that split or came within 4.3 Å of its periodic image was dropped. r²SCAN+rVV10 at 450 eV on a 1×1 k-mesh shifted off Γ began to relax 15 of their low structures, and went on with 6, of which 3 had the full settings. A potential also chose some of the relaxations' steps, but every structure here ends on DFT's own forces (at most 0.06 eV/Å, or 0.08 in the other relaxed methods).", "definitions": "A cluster is heaped if an atom sits on top of others, or stands over 1.2 Å above one and clearly further from the slab, so an upright one counts. Any other is called flat, and can be tilted, puckered or even three-dimensional. Either may be a saddle. One under which a bond of the slab has parted counts apart, as reacted. Reactions, alloying and defects weren't searched for. But for their difference, the energies are of the lower of flat and heaped, and a positive binding is a gain.", "known_errors": "This method missed our own marks against measurements. In r²SCAN+rVV10, dimers' binding on metals had a median error of 47% (0.09 eV; always guessing the measured median gives 34%), too strong in 6 of 14, with the right sign in 10 of 11 changes over 0.1 eV. Lone atoms' binding, nearly all on metals, had a median error of 26% (0.53 eV; always guessing the measured median gives 15%), too strong in 21 of 26, with the right sign in 48 of 62 changes over 0.1 eV. Whether the flat cluster of six is the lower gave the observed wetting in 50 of 59 pairs, and wrongly said 'wets' in 9 and 'does not wet' in 0, while guessing that metals alone are wetted gets 50. No nitride, silica or passivated face was among these. A search of twice the effort from another seed, on 25 random pairs of this sort, ended over 0.1 eV lower for 8 of 129 structures and as much higher for 1 (by at most 1.2 eV, or 11% of that one's binding against free atoms). It found 6 forms that the first hadn't, and missed 3. With a denser mesh (and a metal one layer thicker) or a wider sheet, the binding per atom of 12 clusters of four against free atoms moved by at most 0.09 eV (2%). Heaped less flat moved by at most 0.11 eV (10% of its mean size), but for one case whose new search missed the lowest heap, by 2.0 eV.", "doubts": ["Some of these results are doubtful; see the notes after them."], "energies_eV": {"heaped less flat, for the whole cluster (positive if flat is lower)": {"r²SCAN+rVV10": -0.78, "PBEsol": -0.75, "rev-vdW-DF2": -0.89, "HSE06+D3(BJ)": -0.55}, "binding per atom, against lone adatoms": {"r²SCAN+rVV10": 0.91, "PBEsol": 0.85, "rev-vdW-DF2": 0.81, "HSE06+D3(BJ)": 0.67}, "binding of the last atom, against a lone adatom": {"r²SCAN+rVV10": 1.81, "PBEsol": 1.7, "rev-vdW-DF2": 1.63, "HSE06+D3(BJ)": 1.35}, "energy per atom over the bulk metal": {"r²SCAN+rVV10": 3.22, "PBEsol": 3.36, "rev-vdW-DF2": 3.05}, "binding per atom, against free atoms": {"r²SCAN+rVV10": 2.89, "PBEsol": 3.06, "rev-vdW-DF2": 2.85, "HSE06+D3(BJ)": 2.46}}, "agreement_on_the_sign": {"heaped less flat, for the whole cluster (positive if flat is lower)": "all 4 methods agree", "binding per atom, against lone adatoms": "all 4 methods agree"}, "structures_in_r²SCAN+rVV10": {"surface_cell_ang": [[12.58, 0.0], [-6.29, 10.89]], "flat": {"shape": "a line", "raised_atoms": 0, "distances_between_neighbours_ang": [2.44], "each_atom's_nearest_in_the_slab_ang": ["O 2.10, H 2.25, H 2.40", "O 2.30, H 2.54, H 2.56, H 2.59"], "heights_over_the_clean_slab's_highest_atom_but_H_ang": [2.02, 2.24], "largest_move_of_a_slab_atom_but_H_ang": 0.34, "bader_charge_e": -0.17, "atoms'_Hirshfeld_moments_muB": [0.7, 1.1], "moment_of_the_cell_muB": 2.0, "highest_filled_and_lowest_empty_level_on_the_mesh_from_the_vacuum_eV": [-4.71, -3.48], "binding_within_the_cluster_lifted_off_and_frozen_eV": 3.51, "binding_of_that_frozen_cluster_to_the_slab_eV": 1.49, "distance_to_its_periodic_image_ang": 10.3, "atoms_from_its_middle_ang": ["Pt 1.14 0.42 -0.11", "Pt -1.14 -0.42 0.11"], "nearest_slab_atoms_ang": ["O 2.24 0.20 -1.89", "H 0.43 2.19 -1.30", "O -0.88 -0.28 -2.17", "H 2.91 -0.41 -1.51", "H -0.18 0.40 -2.15", "H 1.17 -1.82 -1.27", "H -2.17 1.45 -1.27", "H -3.27 -0.37 -1.30", "H -1.25 -3.11 -1.27", "O 0.21 2.38 -2.23", "O -3.42 -0.72 -2.19", "O 1.12 -2.19 -2.17", "O -2.48 1.72 -2.16"]}, "heaped": {"shape": "a line", "raised_atoms": 1, "distances_between_neighbours_ang": [2.3], "each_atom's_nearest_in_the_slab_ang": ["O 2.09", "H 3.85"], "heights_over_the_clean_slab's_highest_atom_but_H_ang": [2.06, 4.31], "largest_move_of_a_slab_atom_but_H_ang": 0.1, "bader_charge_e": -0.14, "atoms'_Hirshfeld_moments_muB": [0.8, 1.1], "moment_of_the_cell_muB": 2.0, "highest_filled_and_lowest_empty_level_on_the_mesh_from_the_vacuum_eV": [-5.17, -4.15], "binding_within_the_cluster_lifted_off_and_frozen_eV": 3.71, "binding_of_that_frozen_cluster_to_the_slab_eV": 2.08, "distance_to_its_periodic_image_ang": 12.3, "atoms_from_its_middle_ang": ["Pt 0.23 -0.05 -1.13", "Pt -0.23 0.05 1.13"], "nearest_slab_atoms_ang": ["O 0.56 0.08 -3.18", "H -1.91 -0.17 -2.33", "H -0.92 1.83 -2.33", "H 1.31 0.72 -3.26", "H 0.08 -2.82 -2.34", "H 2.57 -1.74 -2.33", "O -2.07 -0.37 -3.26", "O -1.16 2.06 -3.24", "O -0.25 -2.57 -3.21"]}}, "states_in_HSE06+D3(BJ)": {"flat": {"moment_of_the_cell_muB": 2.0, "highest_filled_and_lowest_empty_level_on_the_mesh_from_the_vacuum_eV": [-5.26, -2.85]}, "heaped": {"moment_of_the_cell_muB": 2.0, "highest_filled_and_lowest_empty_level_on_the_mesh_from_the_vacuum_eV": [-5.48, -3.56]}, "clean slab": {"band_edges_from_the_vacuum_on_a_3x3_mesh_through_Gamma_eV": [-6.32, -0.63]}, "D3's_part_of_heaped_less_flat_which_can_jump_with_coordination_eV": 0.31}, "lone_adatom": {"binding_against_the_free_atom_eV": {"r²SCAN+rVV10": 1.98, "PBEsol": 2.21, "rev-vdW-DF2": 2.03, "HSE06+D3(BJ)": 1.79}, "in_r²SCAN+rVV10": {"each_atom's_nearest_in_the_slab_ang": ["O 1.97"], "heights_over_the_clean_slab's_highest_atom_but_H_ang": [1.96], "largest_move_of_a_slab_atom_but_H_ang": 0.12, "bader_charge_e": -0.18, "atoms'_Hirshfeld_moments_muB": [0.0], "moment_of_the_cell_muB": 0.0, "highest_filled_and_lowest_empty_level_on_the_mesh_from_the_vacuum_eV": [-4.69, -2.9]}}, "free_atom's_unpaired_electrons": {"r²SCAN+rVV10": 2.0, "PBEsol": 2.0, "rev-vdW-DF2": 2.0, "HSE06+D3(BJ)": 2.0}, "bulk_metal_cohesive_energy_eV": {"r²SCAN+rVV10": 6.11, "PBEsol": 6.41, "rev-vdW-DF2": 5.9}, "clean_slab_in_r²SCAN+rVV10": {"band_edges_from_the_vacuum_on_a_3x3_mesh_through_Gamma_eV": [-5.57, -0.57]}, "notes_on_the_results": {"doubts": ["The program questioned the state or energy of the free atom in PBEsol (fractionally_occupied_shell) and the free atom in rev-vdW-DF2 (fractionally_occupied_shell)."]}, "run_times": ["relaxations with a learned potential, and not DFT, 6 runs (155 to 156 atoms): 1 to 13 s each on one shared H100.", "search for a cluster's structures on the learned potential PET-MAD-S v1.6.0, 2 runs (155 to 156 atoms): 335 to 898 s each on 8 vCPUs (AMD EPYC, Intel Xeon).", "search for a cluster's structures on the learned potential PET-OMat-S v1.0.0, 2 runs (155 to 156 atoms): 1,027 to 1,338 s each on 8 vCPUs (AMD EPYC, Intel Xeon).", "r²SCAN+rVV10 points of a first look at a cluster, in the DFT code, 8 runs (155 to 156 atoms): 90 to 404 s each on 8 vCPUs (AMD EPYC, Intel Xeon).", "r²SCAN+rVV10 points of a first look at a cluster (first steps chosen on PET-MAD-S v1.6.0, corrected to them), in the DFT code, 8 runs (155 to 156 atoms): 154 to 520 s each on 8 vCPUs (AMD EPYC, Intel Xeon).", "r²SCAN+rVV10 points of a first look at a cluster (first steps chosen on PET-OMat-S v1.0.0, corrected to them), in the DFT code, 6 runs (155 to 156 atoms): 120 to 394 s each on 8 vCPUs (AMD EPYC, Intel Xeon).", "r²SCAN+rVV10 points that relax a cluster (first steps chosen on PET-OMat-S v1.0.0, corrected to them), in the DFT code, 2 runs (155 to 156 atoms): 134 to 1,525 s each on 8 vCPUs (AMD EPYC 9755, Intel Xeon).", "r²SCAN+rVV10 points that relax a cluster (first steps chosen on PET-MAD-S v1.6.0, corrected to them), in the DFT code, 3 runs (156 atoms): 145 to 484 s each on 8 vCPUs (AMD EPYC, AMD EPYC 9755, Intel Xeon).", "r²SCAN+rVV10 points that relax a cluster, in the DFT code, 3 runs (155 to 156 atoms): 41 to 233 s each on 8 vCPUs (AMD EPYC, Intel Xeon).", "r²SCAN+rVV10 points that relax a cluster, with the search for lower states (first steps chosen on PET-MAD-S v1.6.0, corrected to them), in the DFT code, 3 runs (155 to 156 atoms): 363 to 1,136 s each on 16 vCPUs (AMD EPYC, Intel Xeon).", "r²SCAN+rVV10 points that relax a cluster, with the search for lower states, in the DFT code, 2 runs (155 to 156 atoms): 1,095 to 3,032 s each on 16 vCPUs (AMD EPYC 9755, Intel Xeon).", "PBEsol points that relax a cluster, with the search for lower states (first steps chosen on PET-MAD-S v1.6.0, corrected to them), in the DFT code, 2 runs (155 to 156 atoms): 234 to 256 s each on 16 vCPUs (AMD EPYC).", "rev-vdW-DF2 points that relax a cluster, with the search for lower states (first steps chosen on PET-MAD-S v1.6.0, corrected to them), in the DFT code, 2 runs (155 to 156 atoms): 465 to 548 s each on 16 vCPUs (Intel Xeon).", "HSE06+D3(BJ) single point of a cluster on its slab, with the search for lower states, in the DFT code, 3 runs (155 to 156 atoms): 1,442 to 7,838 s each on 32 vCPUs (AMD EPYC, AMD EPYC 9755).", "r²SCAN+rVV10 single points of a cluster lifted off its slab, with the search for lower states, in the DFT code, 2 runs (2 atoms): 79 to 228 s each on 8 vCPUs (AMD EPYC 9755, Intel Xeon).", "PBEsol points that relax a cluster, with the search for lower states, in the DFT code (156 atoms): 412 s on 16 vCPUs (Intel Xeon 6975P-C).", "rev-vdW-DF2 points that relax a cluster, with the search for lower states, in the DFT code (156 atoms): 907 s on 16 vCPUs (Intel Xeon).", "r²SCAN+rVV10 relaxation of a clean slab (154 atoms): 156 s on 16 vCPUs (AMD EPYC).", "test of whether clusters break a slab's bonds, on the learned potential PET-MAD-S v1.6.0 (158 atoms): 187 s on 4 vCPUs (Intel Xeon).", "test of whether clusters break a slab's bonds, on the learned potential PET-OMat-S v1.0.0 (158 atoms): 269 s on 4 vCPUs (Intel Xeon).", "drawing of a cluster's random starts, 14 runs (155 to 160 atoms): 1 to 4 s each on 4 vCPUs (AMD EPYC, Intel Xeon).", "PBEsol relaxation of a clean slab, 2 runs (154 atoms): 37 to 89 s each on 16 vCPUs (AMD EPYC).", "rev-vdW-DF2 relaxation of a clean slab, 2 runs (154 atoms): 47 to 117 s each on 16 vCPUs (AMD EPYC).", "r²SCAN+rVV10 single point of a clean slab, with the search for lower states, in the DFT code (154 atoms): 119 s on 16 vCPUs (AMD EPYC).", "r²SCAN+rVV10 states of a free atom in the DFT code (1 atoms): 323 s on 8 vCPUs (AMD EPYC).", "r²SCAN+rVV10 relaxation of a bulk metal in the DFT code (1 atoms): 10 s on 8 vCPUs (AMD EPYC).", "r²SCAN+rVV10 single point of a clean slab, for its band edges, in the DFT code (154 atoms): 10 s on one H200.", "PBEsol single point of a clean slab, with the search for lower states, in the DFT code (154 atoms): 77 s on 16 vCPUs (AMD EPYC).", "PBEsol states of a free atom in the DFT code (1 atoms): 22 s on 8 vCPUs (AMD EPYC).", "PBEsol relaxation of a bulk metal in the DFT code (1 atoms): 7 s on 8 vCPUs (AMD EPYC).", "rev-vdW-DF2 single point of a clean slab, with the search for lower states, in the DFT code (154 atoms): 87 s on 16 vCPUs (AMD EPYC).", "rev-vdW-DF2 states of a free atom in the DFT code (1 atoms): 52 s on 8 vCPUs (AMD EPYC).", "rev-vdW-DF2 relaxation of a bulk metal in the DFT code (1 atoms): 14 s on 8 vCPUs (AMD EPYC).", "HSE06+D3(BJ) single point of a clean slab, with the search for lower states, in the DFT code (154 atoms): 43 s on one H200.", "HSE06+D3(BJ) states of a free atom in the DFT code (1 atoms): 70 s on 8 vCPUs (AMD EPYC).", "HSE06+D3(BJ) single point of a clean slab, for its band edges, in the DFT code (154 atoms): 13 s on one H100."]}